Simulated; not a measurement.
{"material": "Pn-3m Cu₂O(110) on Fd-3m La₂Hf₂O₇(110)", "family": "junctions of semiconductors and insulators", "design": {"substrate": "La2Hf2O7", "film": "Cu2O", "fit": 1}, "method": "One abrupt interface between two stoichiometric slabs in vacuum, at 0 K, with the film strained to the substrate. Indices are on the axes of each space group's standard setting. Each crystal was relaxed beforehand in r²SCAN+rVV10 in VASP. The learned potential PET-MAD ranked its faces and endings, and with D3 chose the arrangement, and but for magnetic metals and some other magnets set the film's thinning and inner displacements and each slab's far face, which DFT holds as they are. r²SCAN+rVV10 in our DFT code (PAW, 480 eV, dipole correction) relaxed up to 6 Å on each side of the interface, and the same atoms of each slab alone, for up to three pairs of endings. The values are those of the pair with the highest work of separation less the cost of its two cuts, which is the potential's less what the bare slabs gain in DFT. Band edges are those of the unstrained bulk crystals in HSE06, plus any spin–orbit shift from r²SCAN in VASP, lined up by the atoms' potentials in each slab's middle, and followed to the interface along any field there.", "check_against_measurements": {"summary": "The valence offsets were compared with published measurements on 103 pairs, whatever face was measured, and the conduction offsets on 40, many of them derived from measured gaps. They were 0.91 and 0.93 eV off (root mean square). Half of the valence offsets were within 0.38 eV, but 19 missed by over 1 eV, and the worst by 3.9 eV. Sorted afterwards, those with a face that is said to be made neutral by a partly filled plane, or with a warning of a field, did no better than predicting no change, and those with a gap of over 6 eV were about 1.2 eV off. The work and the dipole are unchecked. About a fifth of the library was added after this comparison: most of its magnets, ordered alloys and semimetals, every crystal of over 24 atoms, and those with Pr, Nd or a noble gas.", "properties": {"valence offset": {"bar": "missed, with a mean error in a change of 0.92 eV, against a bar of 0.35 and 1.76 for predicting no change", "least_change_taken_as_resolved": "0.95 eV"}, "conduction offset": {"bar": "missed, with a mean error in a change of 0.70 eV, against a bar of 0.35 and 1.42 for predicting no change", "least_change_taken_as_resolved": "0.95 eV"}}}, "known_limit": "Our DFT code often warns that a k-mesh, which is shifted off Γ, lacks the crystal's symmetry. For 107 bulk crystals with that warning, the HSE06 gaps were within 0.1 eV of VASP's. Its effect on the slabs is untested.", "warnings": ["Nothing tests how far the two crystals would react in time, or whether this interface could be grown. Other faces, endings or oxygen contents can give very different values."], "caution": "Some of these results are doubtful; see the notes after them.", "substrate": {"formula": "La2Hf2O7", "space_group": "Fd-3m", "lattice_lengths_A": [10.736, 10.736, 10.736], "face": "(110)", "cells_in_the_ending": 1, "outer_planes_before_relaxing": "O₂, LaHf at 0.3 Å, O₂ at 0.7 Å, La₂Hf₂O₆ at 2.2 Å (the cut goes through a plane of O₄, and leaves it partly filled, with O₂)", "on_the_relaxed_bare_face": "each element's outermost atom lies at a depth of 0.0 Å for O, 0.2 Å for La and 0.3 Å for Hf", "hse06_gap_eV": 5.9, "r2scan_rvv10_gap_without_spin_orbit_coupling_eV": 4.76, "spin_orbit_coupling_included": true, "bare_ionisation_energy_eV": 6.66, "bare_electron_affinity_eV": 0.76}, "film": {"formula": "Cu2O", "space_group": "Pn-3m", "lattice_lengths_A": [4.24, 4.24, 4.24], "face": "(110)", "cells_in_the_ending": 1, "outer_planes_before_relaxing": "Cu, Cu₂O₂ at 1.5 Å, Cu₂ at 3.0 Å (the cut goes through a plane of Cu₂, and leaves it partly filled, with Cu)", "on_the_relaxed_bare_face": "each element's outermost atom lies at a depth of 0.0 Å for Cu and 0.4 Å for O", "note": "The lattice lengths are the unstrained crystal's, and the bare levels the strained film's.", "hse06_gap_eV": 1.95, "r2scan_rvv10_gap_without_spin_orbit_coupling_eV": 0.79, "spin_orbit_coupling_included": true, "bare_ionisation_energy_eV": 5.27, "bare_electron_affinity_eV": 3.32}, "fit": "3 cells of Cu₂O(110) on 1 of La₂Hf₂O₇(110), with [1-11] along [1-10], in 81.5 Å² and 254 atoms; the film is strained by +3.4% and +3.4% in the plane and −5.9% along its normal", "values": {"valence_offset_eV": 2.84, "conduction_offset_eV": -1.11, "work_of_separation_J_per_m2": 1.33, "shortest_distance_across_A": 1.8, "interface_dipole_eV": 1.45, "alignment": "straddling (type I), with the lower conduction edge in Cu₂O and the higher valence edge in Cu₂O"}, "standard_errors": {}, "definitions": {"valence_offset_eV": "The film's valence edge less the substrate's.", "conduction_offset_eV": "The film's conduction edge less the substrate's.", "work_of_separation_J_per_m2": "The energy to part the interface into two relaxed slabs, with the film still strained.", "shortest_distance_across_A": "The shortest distance between an atom of the substrate and one of the film.", "interface_dipole_eV": "How far joining raises the film's levels against the substrate's, from where a common vacuum level puts them."}, "search": ["the learned potential PET-MAD, with D3's dispersion, relaxed 32 placings, and has a work of separation of 1.34 J/m² for this one", "La₂Hf₂O₇ ends, before relaxing and in one cell of its face, in O₂, LaHf at 0.3 Å, O₂ at 0.7 Å, La₂Hf₂O₆ at 2.2 Å (the cut goes through a plane of O₄, and leaves it partly filled, with O₂)", "Cu₂O ends, before relaxing and in one cell of its face, in Cu, Cu₂O₂ at 1.5 Å, Cu₂ at 3.0 Å (the cut goes through a plane of Cu₂, and leaves it partly filled, with Cu)"], "other_endings": [], "bonding": "shortest distance across 1.80 Å (Cu–O, the film's atom first); contacts within 1.17 times their covalent radii and 0.7 Å of both atoms' shortest: Cu–O 3.7 per nm² at 1.80–1.87 Å, O–Hf 1.2 per nm² at 2.13 Å, O–La 1.2 per nm² at 2.36 Å", "structure": {"cell_A": [[7.592, 0.0, 0.0], [0.0, 10.736, 0.0], [0.0, 0.0, 56.0]], "symbols": "O O La Hf O O La La Hf Hf O O O O O O O O O O La La Hf Hf O O O O La La Hf Hf O O O O O O O O O O La La Hf Hf O O O O La La Hf Hf O O O O O O O O O O La La Hf Hf O O O O La La Hf Hf O O O O O O O O O O La La Hf Hf O O O O La La Hf Hf O O O O O O O O La Hf O O Cu Cu Cu O O Cu Cu Cu Cu O O Cu Cu Cu Cu O O Cu Cu Cu Cu O O Cu Cu Cu Cu O O Cu Cu Cu Cu O O Cu Cu Cu Cu O O Cu Cu Cu Cu O O Cu Cu Cu Cu O O Cu Cu Cu Cu O O Cu Cu Cu Cu O O Cu Cu Cu Cu O O Cu Cu Cu Cu O O Cu Cu Cu Cu O O Cu Cu Cu Cu O O Cu Cu Cu Cu O O Cu Cu Cu Cu O O Cu Cu Cu Cu O O Cu Cu Cu Cu O O Cu Cu Cu Cu O O Cu Cu Cu Cu O O Cu Cu Cu Cu O O Cu Cu Cu Cu O O Cu Cu Cu Cu O O Cu", "substrate_atoms": 110, "positions_from_the_learned_potential_A": [[5.9, 8.11, 7.16], [1.69, 8.11, 7.16], [3.79, 9.57, 7.37], [7.59, 9.23, 7.5], [1.48, 0.01, 7.72], [6.12, 0.01, 7.72], [1.92, 6.7, 9.13], [5.67, 6.7, 9.13], [1.8, 1.2, 9.32], [5.79, 1.2, 9.32], [3.79, 8.3, 9.19], [0.0, 5.51, 9.27], [0.0, 2.12, 9.25], [3.8, 0.72, 9.0], [0.0, 8.55, 9.31], [3.8, 5.18, 9.24], [1.58, 10.7, 10.82], [2.26, 2.7, 10.69], [5.34, 2.7, 10.68], [6.01, 10.7, 10.82], [7.59, 4.04, 10.99], [3.8, 9.26, 11.23], [7.59, 9.32, 11.21], [3.79, 4.1, 11.01], [6.01, 8.07, 11.5], [5.35, 5.36, 11.51], [2.24, 5.36, 11.51], [1.58, 8.07, 11.5], [5.69, 1.34, 13.03], [1.9, 1.34, 13.03], [5.69, 6.71, 13.03], [1.9, 6.71, 13.03], [7.59, 2.68, 13.03], [3.8, 10.74, 13.03], [3.8, 7.57, 13.03], [0.0, 5.85, 13.03], [3.8, 3.16, 13.03], [0.0, 10.26, 13.03], [5.35, 5.37, 14.59], [6.03, 8.05, 14.59], [1.56, 8.05, 14.59], [2.24, 5.37, 14.59], [3.8, 9.39, 14.93], [0.0, 4.03, 14.93], [3.8, 4.03, 14.93], [0.0, 9.39, 14.93], [2.24, 2.68, 15.27], [1.56, 10.74, 15.27], [6.03, 10.74, 15.27], [5.35, 2.68, 15.27], [1.9, 6.71, 16.83], [5.69, 6.71, 16.83], [1.9, 1.34, 16.83], [5.69, 1.34, 16.83], [3.8, 8.05, 16.83], [0.0, 5.37, 16.83], [0.0, 2.2, 16.83], [3.8, 0.48, 16.83], [0.0, 8.53, 16.83], [3.8, 4.89, 16.83], [1.56, 0.0, 18.39], [2.24, 2.68, 18.39], [5.35, 2.68, 18.39], [6.03, 0.0, 18.39], [0.0, 4.03, 18.73], [3.8, 9.39, 18.73], [0.0, 9.39, 18.73], [3.8, 4.03, 18.73], [6.03, 8.05, 19.07], [5.35, 5.37, 19.07], [2.24, 5.37, 19.07], [1.56, 8.05, 19.07], [5.67, 1.43, 20.59], [1.91, 1.42, 20.58], [5.71, 6.67, 20.6], [1.88, 6.67, 20.6], [7.59, 2.75, 20.72], [3.79, 0.05, 20.59], [3.8, 7.55, 20.62], [7.59, 5.87, 20.56], [3.8, 3.19, 20.66], [0.0, 10.29, 20.63], [5.4, 5.34, 22.17], [6.03, 8.06, 22.14], [1.55, 8.06, 22.13], [2.19, 5.34, 22.16], [3.8, 9.26, 22.37], [7.58, 3.99, 22.77], [3.8, 4.11, 22.66], [7.58, 9.33, 22.46], [2.25, 2.72, 22.97], [1.62, 10.69, 22.83], [5.98, 10.71, 22.83], [5.35, 2.73, 23.0], [1.91, 6.74, 24.35], [5.63, 6.73, 24.45], [1.84, 1.23, 24.29], [5.78, 1.21, 24.34], [3.78, 8.22, 24.35], [0.01, 5.32, 24.77], [0.01, 2.11, 24.4], [3.8, 0.81, 24.69], [7.59, 8.54, 24.35], [3.78, 5.2, 24.38], [1.46, 10.72, 25.91], [6.14, 10.71, 25.9], [3.88, 9.56, 26.31], [7.48, 9.22, 26.28], [5.81, 8.06, 26.39], [1.72, 8.07, 26.35], [7.41, 9.62, 48.84], [2.07, 9.21, 48.14], [7.05, 7.36, 48.13], [6.36, 0.37, 48.26], [5.24, 7.33, 48.2], [4.54, 8.33, 46.85], [6.91, 10.35, 46.61], [7.06, 7.48, 45.39], [1.97, 9.26, 45.39], [3.83, 9.33, 45.45], [0.11, 9.22, 45.35], [7.01, 10.22, 43.99], [4.48, 8.43, 43.99], [1.94, 9.33, 42.58], [7.0, 7.53, 42.58], [6.32, 0.44, 42.58], [5.16, 7.47, 42.58], [4.48, 8.43, 41.17], [7.01, 10.22, 41.17], [7.0, 7.54, 39.76], [1.94, 9.32, 39.76], [3.79, 9.39, 39.76], [0.09, 9.26, 39.76], [7.01, 10.22, 38.35], [4.48, 8.43, 38.35], [1.94, 9.33, 36.94], [7.0, 7.53, 36.94], [6.32, 0.44, 36.94], [5.16, 7.47, 36.94], [4.48, 8.43, 35.53], [7.01, 10.22, 35.53], [7.0, 7.54, 34.12], [1.94, 9.32, 34.12], [3.79, 9.39, 34.12], [0.09, 9.26, 34.12], [7.01, 10.22, 32.71], [4.48, 8.43, 32.71], [1.93, 9.32, 31.39], [6.99, 7.53, 31.28], [6.34, 0.42, 31.29], [5.14, 7.49, 31.27], [4.41, 8.59, 29.98], [6.92, 10.18, 29.83], [7.14, 7.36, 28.63], [1.81, 9.49, 28.84], [3.67, 9.64, 28.68], [7.59, 9.19, 28.42], [1.39, 1.11, 27.34], [2.35, 6.04, 48.84], [4.61, 5.64, 48.14], [1.99, 3.78, 48.13], [1.3, 7.53, 48.26], [0.18, 3.75, 48.2], [7.07, 4.76, 46.85], [1.85, 6.77, 46.61], [2.0, 3.9, 45.39], [4.5, 5.68, 45.39], [6.36, 5.75, 45.45], [2.64, 5.64, 45.35], [1.95, 6.64, 43.99], [7.01, 4.85, 43.99], [4.47, 5.75, 42.58], [1.94, 3.95, 42.58], [1.26, 7.6, 42.58], [0.09, 3.89, 42.58], [7.01, 4.85, 41.17], [1.95, 6.64, 41.17], [1.94, 3.96, 39.76], [4.47, 5.74, 39.76], [6.32, 5.81, 39.76], [2.63, 5.68, 39.76], [1.95, 6.64, 38.35], [7.01, 4.85, 38.35], [4.47, 5.75, 36.94], [1.94, 3.95, 36.94], [1.26, 7.6, 36.94], [0.09, 3.89, 36.94], [7.01, 4.85, 35.53], [1.95, 6.64, 35.53], [1.94, 3.96, 34.12], [4.47, 5.74, 34.12], [6.32, 5.81, 34.12], [2.63, 5.68, 34.12], [1.95, 6.64, 32.71], [7.01, 4.85, 32.71], [4.5, 5.76, 31.31], [1.97, 3.96, 31.36], [1.24, 7.6, 31.32], [0.11, 3.87, 31.33], [7.12, 4.73, 29.8], [2.06, 6.53, 30.05], [1.97, 3.97, 28.68], [4.73, 5.55, 28.57], [6.56, 5.61, 28.28], [2.87, 5.57, 28.67], [2.1, 6.79, 27.55], [4.88, 2.47, 48.84], [7.14, 2.06, 48.14], [4.52, 0.2, 48.13], [3.83, 3.95, 48.26], [2.71, 0.17, 48.2], [2.01, 1.18, 46.85], [4.38, 3.19, 46.61], [4.53, 0.32, 45.39], [7.03, 2.1, 45.39], [1.3, 2.18, 45.45], [5.17, 2.07, 45.35], [4.48, 3.06, 43.99], [1.95, 1.28, 43.99], [7.0, 2.17, 42.58], [4.47, 0.37, 42.58], [3.79, 4.02, 42.58], [2.63, 0.31, 42.58], [1.95, 1.27, 41.17], [4.48, 3.06, 41.17], [4.47, 0.38, 39.76], [7.0, 2.16, 39.76], [1.26, 2.23, 39.76], [5.16, 2.1, 39.76], [4.48, 3.06, 38.35], [1.95, 1.28, 38.35], [7.0, 2.17, 36.94], [4.47, 0.37, 36.94], [3.79, 4.02, 36.94], [2.63, 0.31, 36.94], [1.95, 1.27, 35.53], [4.48, 3.06, 35.53], [4.47, 0.38, 34.12], [7.0, 2.16, 34.12], [1.26, 2.23, 34.12], [5.16, 2.1, 34.12], [4.48, 3.06, 32.71], [1.95, 1.28, 32.71], [7.02, 2.15, 31.33], [4.49, 0.36, 31.37], [3.82, 4.03, 31.31], [2.64, 0.3, 31.34], [1.9, 1.33, 29.98], [4.46, 3.14, 29.81], [4.33, 0.64, 28.76], [6.84, 2.28, 28.62], [1.11, 2.34, 28.64], [5.05, 2.24, 28.35], [7.35, 5.31, 26.62]], "relaxed_positions_A": [[5.9, 8.11, 7.16], [1.69, 8.11, 7.16], [3.79, 9.57, 7.37], [7.59, 9.23, 7.5], [1.48, 0.01, 7.72], [6.12, 0.01, 7.72], [1.92, 6.7, 9.13], [5.67, 6.7, 9.13], [1.8, 1.2, 9.32], [5.79, 1.2, 9.32], [3.79, 8.3, 9.19], [0.0, 5.51, 9.27], [0.0, 2.12, 9.25], [3.8, 0.72, 9.0], [0.0, 8.55, 9.31], [3.8, 5.18, 9.24], [1.58, 10.7, 10.82], [2.26, 2.7, 10.69], [5.34, 2.7, 10.68], [6.01, 10.7, 10.82], [7.59, 4.04, 10.99], [3.8, 9.26, 11.23], [7.59, 9.32, 11.21], [3.79, 4.1, 11.01], [6.01, 8.07, 11.5], [5.35, 5.36, 11.51], [2.24, 5.36, 11.51], [1.58, 8.07, 11.5], [5.69, 1.34, 13.03], [1.9, 1.34, 13.03], [5.69, 6.71, 13.03], [1.9, 6.71, 13.03], [7.59, 2.68, 13.03], [3.8, 10.74, 13.03], [3.8, 7.57, 13.03], [0.0, 5.85, 13.03], [3.8, 3.16, 13.03], [0.0, 10.26, 13.03], [5.35, 5.37, 14.59], [6.03, 8.05, 14.59], [1.56, 8.05, 14.59], [2.24, 5.37, 14.59], [3.8, 9.39, 14.93], [0.0, 4.03, 14.93], [3.8, 4.03, 14.93], [0.0, 9.39, 14.93], [2.24, 2.68, 15.27], [1.56, 10.74, 15.27], [6.03, 10.74, 15.27], [5.35, 2.68, 15.27], [1.9, 6.71, 16.83], [5.69, 6.71, 16.83], [1.9, 1.34, 16.83], [5.69, 1.34, 16.83], [3.8, 8.05, 16.83], [0.0, 5.37, 16.83], [0.0, 2.2, 16.83], [3.8, 0.48, 16.83], [0.0, 8.53, 16.83], [3.8, 4.89, 16.83], [1.56, 0.0, 18.39], [2.24, 2.68, 18.39], [5.35, 2.68, 18.39], [6.03, 0.0, 18.39], [0.0, 4.03, 18.73], [3.8, 9.39, 18.73], [0.0, 9.39, 18.73], [3.8, 4.03, 18.73], [6.03, 8.05, 19.07], [5.35, 5.37, 19.07], [2.24, 5.37, 19.07], [1.56, 8.05, 19.07], [5.67, 1.42, 20.62], [1.91, 1.42, 20.6], [5.71, 6.67, 20.61], [1.88, 6.67, 20.61], [7.59, 2.75, 20.71], [3.79, 0.05, 20.6], [3.79, 7.56, 20.62], [7.59, 5.88, 20.57], [3.8, 3.19, 20.65], [-0.0, 10.28, 20.63], [5.4, 5.34, 22.16], [6.03, 8.05, 22.14], [1.55, 8.05, 22.14], [2.19, 5.34, 22.16], [3.8, 9.28, 22.4], [7.58, 3.99, 22.77], [3.8, 4.11, 22.66], [7.58, 9.32, 22.47], [2.25, 2.71, 22.95], [1.61, 10.69, 22.83], [5.99, 10.71, 22.84], [5.35, 2.72, 22.97], [1.91, 6.73, 24.38], [5.63, 6.73, 24.44], [1.84, 1.23, 24.29], [5.77, 1.21, 24.34], [3.78, 8.2, 24.36], [0.0, 5.31, 24.76], [0.01, 2.11, 24.38], [3.8, 0.77, 24.64], [7.59, 8.52, 24.36], [3.78, 5.18, 24.38], [1.45, 10.72, 25.9], [6.14, 10.7, 25.88], [3.89, 9.55, 26.33], [7.48, 9.21, 26.29], [5.81, 8.06, 26.39], [1.72, 8.05, 26.37], [7.42, 9.62, 48.86], [2.08, 9.21, 48.16], [7.06, 7.35, 48.15], [6.37, 0.37, 48.28], [5.25, 7.33, 48.22], [4.55, 8.33, 46.88], [6.92, 10.35, 46.63], [7.07, 7.48, 45.41], [1.98, 9.25, 45.41], [3.84, 9.33, 45.47], [0.12, 9.22, 45.37], [7.02, 10.22, 44.01], [4.49, 8.43, 44.01], [1.95, 9.32, 42.6], [7.02, 7.53, 42.6], [6.33, 0.44, 42.6], [5.17, 7.46, 42.6], [4.49, 8.43, 41.19], [7.02, 10.22, 41.19], [7.01, 7.53, 39.78], [1.95, 9.32, 39.78], [3.8, 9.39, 39.78], [0.1, 9.25, 39.78], [7.02, 10.22, 38.37], [4.49, 8.43, 38.37], [1.95, 9.32, 36.96], [7.02, 7.53, 36.96], [6.33, 0.44, 36.96], [5.17, 7.46, 36.96], [4.49, 8.43, 35.55], [7.02, 10.22, 35.55], [7.01, 7.53, 34.14], [1.95, 9.32, 34.14], [3.8, 9.39, 34.14], [0.1, 9.25, 34.14], [7.02, 10.22, 32.73], [4.49, 8.43, 32.73], [1.94, 9.32, 31.41], [6.99, 7.52, 31.31], [6.36, 0.42, 31.3], [5.14, 7.48, 31.29], [4.42, 8.57, 29.98], [6.94, 10.17, 29.84], [7.14, 7.35, 28.64], [1.82, 9.5, 28.86], [3.69, 9.64, 28.69], [7.6, 9.18, 28.42], [1.36, 1.12, 27.32], [2.36, 6.04, 48.86], [4.62, 5.63, 48.16], [2.0, 3.77, 48.15], [1.31, 7.52, 48.28], [0.19, 3.75, 48.22], [7.08, 4.75, 46.88], [1.86, 6.77, 46.63], [2.01, 3.9, 45.41], [4.51, 5.67, 45.41], [6.37, 5.75, 45.47], [2.65, 5.64, 45.37], [1.96, 6.64, 44.01], [7.02, 4.85, 44.01], [4.48, 5.74, 42.6], [1.95, 3.95, 42.6], [1.27, 7.6, 42.6], [0.1, 3.88, 42.6], [7.02, 4.85, 41.19], [1.96, 6.64, 41.19], [1.95, 3.95, 39.78], [4.48, 5.74, 39.78], [6.33, 5.81, 39.78], [2.64, 5.67, 39.78], [1.96, 6.64, 38.37], [7.02, 4.85, 38.37], [4.48, 5.74, 36.96], [1.95, 3.95, 36.96], [1.27, 7.6, 36.96], [0.1, 3.88, 36.96], [7.02, 4.85, 35.55], [1.96, 6.64, 35.55], [1.95, 3.95, 34.14], [4.48, 5.74, 34.14], [6.33, 5.81, 34.14], [2.64, 5.67, 34.14], [1.96, 6.64, 32.73], [7.02, 4.85, 32.73], [4.5, 5.75, 31.32], [1.98, 3.95, 31.37], [1.25, 7.6, 31.34], [0.12, 3.88, 31.35], [7.12, 4.75, 29.83], [2.07, 6.53, 30.07], [1.98, 3.96, 28.66], [4.74, 5.57, 28.55], [6.57, 5.6, 28.29], [2.88, 5.56, 28.69], [2.15, 6.78, 27.57], [4.89, 2.46, 48.86], [7.15, 2.05, 48.16], [4.53, 0.2, 48.15], [3.84, 3.95, 48.28], [2.72, 0.17, 48.22], [2.02, 1.17, 46.88], [4.39, 3.19, 46.63], [4.54, 0.32, 45.41], [7.04, 2.1, 45.41], [1.31, 2.17, 45.47], [5.18, 2.06, 45.37], [4.49, 3.06, 44.01], [1.96, 1.27, 44.01], [7.01, 2.16, 42.6], [4.48, 0.37, 42.6], [3.8, 4.02, 42.6], [2.64, 0.31, 42.6], [1.96, 1.27, 41.19], [4.49, 3.06, 41.19], [4.48, 0.37, 39.78], [7.02, 2.16, 39.78], [1.27, 2.23, 39.78], [5.17, 2.09, 39.78], [4.49, 3.06, 38.37], [1.96, 1.27, 38.37], [7.01, 2.16, 36.96], [4.48, 0.37, 36.96], [3.8, 4.02, 36.96], [2.64, 0.31, 36.96], [1.96, 1.27, 35.55], [4.49, 3.06, 35.55], [4.48, 0.37, 34.14], [7.02, 2.16, 34.14], [1.27, 2.23, 34.14], [5.17, 2.09, 34.14], [4.49, 3.06, 32.73], [1.96, 1.27, 32.73], [7.03, 2.15, 31.34], [4.5, 0.38, 31.39], [3.83, 4.02, 31.32], [2.65, 0.3, 31.35], [1.88, 1.32, 30.0], [4.48, 3.12, 29.83], [4.37, 0.64, 28.78], [6.84, 2.27, 28.6], [1.11, 2.34, 28.64], [5.04, 2.26, 28.34], [7.32, 5.31, 26.61]], "largest_force_eV_per_A": 0.013}, "notes_on_the_results": {"warnings": ["La₂Hf₂O₇'s bare levels, and so the dipole, are those of its partly filled plane, and may be far from a real surface's. So may the line-up, where the crystals hardly bond.", "Cu₂O's bare levels, and so the dipole, are those of its partly filled plane, and may be far from a real surface's. So may the line-up, where the crystals hardly bond.", "The joined cell has rearranged, moving an atom of Cu in Cu₂O by 2.9 Å, and another search could end elsewhere.", "Alone, the slab of Cu₂O has rearranged, moving an atom of Cu by 2.0 Å. Its bare levels are that slab's, and the work is measured against it."]}, "run_times": ["structure search with the learned potential PET-MAD and D3 (254 atoms): 936 s on 16 vCPUs (AMD EPYC).", "r²SCAN+rVV10 potentials and edges of a bulk crystal in our DFT code, 2 runs (6 to 22 atoms): 6 to 9 s each on 16 vCPUs (AMD EPYC).", "HSE06 band edges of a bulk crystal in our DFT code (22 atoms): 20 s on 60 vCPUs (AMD EPYC).", "HSE06 band edges of a bulk crystal in our DFT code (6 atoms): 9 s on 16 vCPUs (AMD EPYC).", "r²SCAN+rVV10 relaxation of a slab in our DFT code, 3 runs (110 to 254 atoms): 87 to 2,614 s each on 16 vCPUs (AMD EPYC).", "r²SCAN+rVV10 single point of a slab in our DFT code, 3 runs (110 to 254 atoms): 81 to 1,211 s each on 16 vCPUs (AMD EPYC)."]}